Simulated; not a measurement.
{"series": "Local modes of N_As–v_Ga in zinc-blende GaAs, by charge", "what_changes": "the charge", "about": "These values are gathered from the members' own records, and the series may have further members that aren't given here. A pair of members is compared in the methods that have both. The methods disagree on it if two put it in opposite orders, each by more than any stated margin, and it's otherwise too close to tell if one is within that margin. Signs are counted likewise. A percentage is null where the mean size is within the margin. Agreement between methods doesn't show that they're right.", "quantities": [{"quantity": "the harmonic wavenumber of the highest local vibrational mode of the defect's light atoms and their neighbours, in cm⁻¹", "methods_and_checks": ["Plane-wave PAW DFT in VASP, by finite displacements, in cells of 64 to 224 sites. Each method relaxes the defect itself, on one fixed lattice. A mode counts as local only outside the host's phonon bands, so a defect with none may still vibrate faster than one whose mode lies in a gap between them. Another method's value is for the mode that is highest in r²SCAN, though it may not be that method's own highest. It's r²SCAN's value times their ratio, which may be from a smaller cell or fewer k-points. A small v is a vacancy. For modes of heavier atoms, r²SCAN passed a check against 45 measured lines in semiconductors, with none in an oxide. It found no mode for one. Its harmonic values of the rest were 2.0% off on average and 9% at worst, and its changes between defects in one host were 8% off, with the right sign in 269 of the 270 that were over 3%. HSE06 was about 2% off, and PBEsol and RPBE 3 to 4% too low."], "members": [{"member": "-3", "note": "In r²SCAN it lies 117% above the host's phonon bands. The light atom with the largest share is N (92%), which is nearest to Ga at 1.93 Å and Ga at 1.93 Å.", "r²SCAN": 620.0, "HSE06": 629.0, "PBEsol": 604.0, "RPBE": 595.0}, {"member": "-1", "note": "In r²SCAN it lies 114% above the host's phonon bands. The light atom with the largest share is N (92%), which is nearest to Ga at 1.93 Å and Ga at 1.93 Å. Its spin is undecided.", "r²SCAN": 611.0, "HSE06": 626.0, "PBEsol": 604.0, "RPBE": 594.0}], "agreement": {"margin": 10.0, "all methods": {"on_each_member's_sign": {"agree": 2, "disagree": 0}, "on_each_pair's_order": {"agree": 0, "disagree": 0, "too_close_to_tell": 1}}, "HSE06 against r²SCAN": {"on_each_member's_sign": {"agree": 2, "disagree": 0}, "on_each_pair's_order": {"agree": 0, "disagree": 0, "too_close_to_tell": 1}, "mean_difference": 12.0, "mean_absolute_difference_as_percent_of_the_mean_size": 1.9, "mean_absolute_difference_in_changes_between_members_as_percent_of_their_mean_size": null}, "PBEsol against r²SCAN": {"on_each_member's_sign": {"agree": 2, "disagree": 0}, "on_each_pair's_order": {"agree": 0, "disagree": 0, "too_close_to_tell": 1}, "mean_difference": -11.5, "mean_absolute_difference_as_percent_of_the_mean_size": 1.9, "mean_absolute_difference_in_changes_between_members_as_percent_of_their_mean_size": null}, "RPBE against r²SCAN": {"on_each_member's_sign": {"agree": 2, "disagree": 0}, "on_each_pair's_order": {"agree": 0, "disagree": 0, "too_close_to_tell": 1}, "mean_difference": -21.0, "mean_absolute_difference_as_percent_of_the_mean_size": 3.4, "mean_absolute_difference_in_changes_between_members_as_percent_of_their_mean_size": null}}}]}